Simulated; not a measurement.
{"material": "R-3m Sb(0001) on F-43m AlSb(110)", "family": "metals on semiconductors and insulators", "design": {"substrate": "AlSb", "film": "Sb", "fit": 1}, "method": "One abrupt interface between two stoichiometric slabs in vacuum, at 0 K, with the film strained to the substrate. Indices are on the axes of each space group's standard setting. Each crystal was relaxed beforehand in r²SCAN+rVV10 in VASP. The learned potential PET-MAD ranked its faces and endings, and with D3 chose the arrangement, and but for magnetic metals and some other magnets set the film's thinning and inner displacements and each slab's far face, which DFT holds as they are. r²SCAN+rVV10 in our DFT code (PAW, 480 eV, dipole correction) relaxed up to 6 Å on each side of the interface, and the same atoms of each slab alone, for up to three pairs of endings. The values are those of the pair with the highest work of separation less the cost of its two cuts, which is the potential's less what the bare slabs gain in DFT. Band edges are those of the unstrained bulk crystals in HSE06, plus any spin–orbit shift from r²SCAN in VASP, lined up by the atoms' potentials in each slab's middle, and followed to the interface along any field there.", "check_against_measurements": {"summary": "The barriers were compared with published measurements on 249 pairs, whatever face was measured and with a pair's two barriers related by its measured gap, and were 0.45 eV off for electrons and 0.53 for holes (root mean square), with the largest misses on wide gaps. Their differences between two substrates under one metal beat predicting none, though for electrons only narrowly without the gaps of over 5 eV, but those between two metals on one substrate didn't: they were 0.44 eV off against 0.38, though 70% of those measured at 0.2 eV or more had the right sign. The works were compared with those of 62 pairs, mostly from liquid drops on ceramics or glass and then raised by 28% (the median by which the solid metals' calculated surface energies exceed their liquids' measured surface tensions), and were 0.76 J/m² too high on average, most of all on nitrides, SiC and diamond, and their differences were worse than predicting none (1.04 against 0.54 J/m²). The dipole is unchecked. Where two metals' barriers were calculated to differ by 0.65 eV or more, the measured difference was typically a third of that, so a ranking of metals is the calculation's, and may not hold in real contacts. The 25 electron barriers that were calculated at 0.6 eV or less, with 1.5 eV or more for holes, were 0.5 eV too low on average. About a fifth of the library was added after this comparison: most of its magnets, ordered alloys and semimetals, every crystal of over 24 atoms, and those with Pr, Nd or a noble gas. Eleven electron barriers with those metals, seven of them Cr's, were then 0.77 eV off, or 0.43 without Cr on BN, which was 2.2 eV too low. Three more were stopped unfinished.", "properties": {"electron barrier": {"bar": "missed, with an error in a change of substrate of 0.63 eV, against a bar of 0.40 and 1.31 for predicting no change", "least_change_taken_as_resolved": "0.65 eV"}, "hole barrier": {"bar": "missed, with an error in a change of substrate of 0.80 eV, against a bar of 0.40 and 1.71 for predicting no change", "least_change_taken_as_resolved": "0.8 eV"}}, "failed": {"a barrier's change between two metals on one substrate": "an error of 0.44 eV, against a bar of 0.40 and 0.38 for predicting no change", "work of separation": "an error in a change of 1.04 J/m², against a bar of 0.45 and 0.54 for predicting no change"}}, "known_limit": "Against measurements of liquid metals on crystals with a gap, this method's works of separation did worse than predicting no change. They are those of ideal, clean faces, and can be many times the measured ones, above all on diamond, SiC and nitrides. Our DFT code often warns that a k-mesh, which is shifted off Γ, lacks the crystal's symmetry. For 107 bulk crystals with that warning, the HSE06 gaps were within 0.1 eV of VASP's. Its effect on the slabs is untested.", "warnings": ["Nothing tests how far the two crystals would react in time, or whether this interface could be grown. Other faces, endings or oxygen contents can give very different values."], "caution": "Some of these results are doubtful; see the notes after them.", "substrate": {"formula": "AlSb", "space_group": "F-43m", "lattice_lengths_A": [6.165, 6.165, 6.165], "face": "(110)", "cells_in_the_ending": 1, "outer_planes_before_relaxing": "AlSb, AlSb at 2.2 Å", "on_the_relaxed_bare_face": "each element's outermost atom lies at a depth of 0.0 Å for Sb and 0.8 Å for Al", "hse06_gap_eV": 1.55, "r2scan_rvv10_gap_without_spin_orbit_coupling_eV": 1.45, "spin_orbit_coupling_included": true, "bare_ionisation_energy_eV": 5.07, "bare_electron_affinity_eV": 3.51}, "film": {"formula": "Sb", "space_group": "R-3m", "lattice_lengths_A": [4.33, 4.33, 11.337], "face": "(0001)", "cells_in_the_ending": 1, "outer_planes_before_relaxing": "Sb, Sb at 1.5 Å", "note": "The lattice lengths are the unstrained crystal's, and the bare levels the strained film's.", "bare_work_function_eV": 4.26}, "fit": "10 cells of Sb(0001) on 6 of AlSb(110), with [10-10] along [1-1-2], in 161.3 Å² and 212 atoms; the film is strained by +0.7% and −1.4% in the plane and +0.4% along its normal", "values": {"electron_barrier_eV": 1.08, "hole_barrier_eV": 0.48, "work_of_separation_J_per_m2": 0.28, "shortest_distance_across_A": 2.7, "interface_dipole_eV": -0.33}, "standard_errors": {}, "definitions": {"electron_barrier_eV": "The substrate's conduction edge less the Fermi level.", "hole_barrier_eV": "The Fermi level less the substrate's valence edge.", "work_of_separation_J_per_m2": "The energy to part the interface into two relaxed slabs, with the film still strained.", "shortest_distance_across_A": "The shortest distance between an atom of the substrate and one of the film.", "interface_dipole_eV": "How far joining raises the film's levels against the substrate's, from where a common vacuum level puts them."}, "search": ["the learned potential PET-MAD, with D3's dispersion, relaxed 32 placings, and has a work of separation of 0.36 J/m² for this one", "AlSb ends, before relaxing and in one cell of its face, in AlSb, AlSb at 2.2 Å", "Sb ends, before relaxing and in one cell of its face, in Sb, Sb at 1.5 Å"], "other_endings": [], "bonding": "shortest distance across 2.70 Å (Sb–Al, the film's atom first); contacts within 1.17 times their covalent radii and 0.7 Å of both atoms' shortest: Sb–Al 3.7 per nm² at 2.70–2.97 Å, Sb–Sb 2.5 per nm² at 2.87–3.23 Å", "structure": {"cell_A": [[4.359, 6.165, 0.0], [-17.438, 12.33, 0.0], [0.0, 0.0, 51.2]], "symbols": "Al Sb Al Sb Al Sb Al Sb Al Sb Al Sb Al Sb Al Sb Al Sb Al Sb Al Sb Al Sb Al Sb Al Sb Al Sb Al Sb Al Sb Al Sb Al Sb Al Sb Al Sb Al Sb Al Sb Al Sb Al Sb Al Sb Al Sb Al Sb Al Sb Al Sb Al Sb Al Sb Al Sb Al Sb Al Sb Al Sb Al Sb Al Sb Al Sb Al Sb Al Sb Al Sb Al Sb Al Sb Al Sb Al Sb Al Sb Al Sb Al Sb Al Sb Al Sb Al Sb Al Sb Al Sb Al Sb Al Sb Al Sb Al Sb Al Sb Al Sb Al Sb Al Sb Al Sb Al Sb Al Sb Al Sb Sb Sb Sb Sb Sb Sb Sb Sb Sb Sb Sb Sb Sb Sb Sb Sb Sb Sb Sb Sb Sb Sb Sb Sb Sb Sb Sb Sb Sb Sb Sb Sb Sb Sb Sb Sb Sb Sb Sb Sb Sb Sb Sb Sb Sb Sb Sb Sb Sb Sb Sb Sb Sb Sb Sb Sb Sb Sb Sb Sb Sb Sb Sb Sb Sb Sb Sb Sb Sb Sb Sb Sb Sb Sb Sb Sb Sb Sb Sb Sb", "substrate_atoms": 132, "positions_from_the_learned_potential_A": [[-13.08, 12.82, 7.69], [-10.9, 14.06, 6.88], [-10.9, 15.39, 9.21], [-13.08, 16.94, 9.35], [-13.08, 12.35, 11.51], [-10.9, 13.9, 11.46], [-10.9, 15.41, 13.67], [-13.08, 16.95, 13.67], [-13.08, 12.33, 15.85], [-10.9, 13.87, 15.85], [-10.9, 15.41, 18.03], [-13.08, 16.95, 18.03], [-13.08, 12.33, 20.21], [-10.9, 13.87, 20.21], [-10.9, 15.41, 22.39], [-13.08, 16.95, 22.39], [-13.08, 12.35, 24.56], [-10.87, 13.86, 24.56], [-10.88, 15.44, 26.7], [-13.11, 16.87, 26.68], [-13.1, 12.58, 28.79], [-10.9, 13.98, 28.9], [-8.73, 6.65, 7.69], [-6.54, 7.9, 6.88], [-6.54, 9.22, 9.21], [-8.72, 10.77, 9.35], [-8.72, 6.19, 11.51], [-6.54, 7.74, 11.46], [-6.54, 9.25, 13.67], [-8.72, 10.79, 13.67], [-8.72, 6.17, 15.85], [-6.54, 7.71, 15.85], [-6.54, 9.25, 18.03], [-8.72, 10.79, 18.03], [-8.72, 6.17, 20.21], [-6.54, 7.71, 20.21], [-6.54, 9.25, 22.39], [-8.72, 10.79, 22.39], [-4.4, 12.28, 24.61], [-6.57, 7.67, 24.59], [-6.59, 9.17, 26.8], [-8.76, 10.69, 26.78], [-4.69, 12.44, 28.87], [-6.56, 7.36, 28.89], [-8.73, 12.82, 7.69], [-10.9, 7.9, 6.88], [-10.9, 9.22, 9.21], [-13.08, 10.77, 9.35], [-8.72, 12.35, 11.51], [-10.9, 7.74, 11.46], [-10.9, 9.25, 13.67], [-13.08, 10.79, 13.67], [-8.72, 12.33, 15.85], [-10.9, 7.71, 15.85], [-10.9, 9.25, 18.03], [-13.08, 10.79, 18.03], [-8.72, 12.33, 20.21], [-10.9, 7.71, 20.21], [-10.9, 9.25, 22.39], [-13.08, 10.79, 22.39], [-8.72, 12.27, 24.6], [-6.56, 13.83, 24.52], [-10.98, 9.21, 26.66], [-13.09, 10.83, 26.76], [-8.83, 12.28, 28.92], [-11.12, 7.87, 28.9], [-4.37, 6.65, 7.69], [-2.18, 7.9, 6.88], [-2.18, 9.22, 9.21], [-4.36, 10.77, 9.35], [-4.36, 6.19, 11.51], [-2.18, 7.74, 11.46], [-2.18, 9.25, 13.67], [-4.36, 10.79, 13.67], [-4.36, 6.17, 15.85], [-2.18, 7.71, 15.85], [-2.18, 9.25, 18.03], [-4.36, 10.79, 18.03], [-4.36, 6.17, 20.21], [-2.18, 7.71, 20.21], [-2.18, 9.25, 22.39], [-4.36, 10.79, 22.39], [-4.37, 6.18, 24.55], [-2.19, 7.72, 24.55], [-2.18, 9.28, 26.7], [-4.43, 10.72, 26.84], [-4.2, 5.99, 28.92], [-2.11, 7.69, 28.81], [-0.01, 0.49, 7.69], [-15.26, 14.06, 6.88], [-15.26, 15.39, 9.21], [0.0, 4.61, 9.35], [-0.0, 0.02, 11.51], [-15.26, 13.9, 11.46], [-15.26, 15.41, 13.67], [0.0, 4.62, 13.67], [0.0, 0.0, 15.85], [-15.26, 13.87, 15.85], [-15.26, 15.41, 18.03], [0.0, 4.62, 18.03], [-17.44, 12.33, 20.21], [-15.26, 13.87, 20.21], [2.18, 3.08, 22.39], [0.0, 4.62, 22.39], [-13.08, 18.47, 24.55], [-15.28, 13.85, 24.53], [2.11, 3.08, 26.67], [0.07, 4.76, 26.78], [4.3, 6.17, 28.75], [-15.37, 13.89, 28.82], [-0.01, 6.65, 7.69], [-2.18, 1.73, 6.88], [-2.18, 3.06, 9.21], [-4.36, 4.61, 9.35], [-0.0, 6.19, 11.51], [-2.18, 1.57, 11.46], [-2.18, 3.08, 13.67], [-4.36, 4.62, 13.67], [0.0, 6.17, 15.85], [-2.18, 1.54, 15.85], [-2.18, 3.08, 18.03], [-4.36, 4.62, 18.03], [0.0, 6.17, 20.21], [-2.18, 1.54, 20.21], [-2.18, 3.08, 22.39], [-4.36, 4.62, 22.39], [0.03, 6.22, 24.54], [-2.13, 1.56, 24.53], [-2.06, 3.17, 26.63], [-4.32, 4.58, 26.69], [0.29, 6.55, 28.79], [-1.92, 1.9, 28.91], [-14.24, 14.9, 44.32], [0.72, 2.77, 42.81], [-15.71, 12.82, 40.48], [-0.75, 0.69, 38.98], [0.71, 2.75, 36.71], [-15.74, 12.83, 35.18], [-14.32, 14.86, 32.79], [0.62, 2.74, 31.33], [-0.29, 5.04, 44.32], [-2.77, 5.23, 42.81], [-1.76, 2.96, 40.48], [-4.24, 3.15, 38.98], [-2.78, 5.22, 36.71], [-1.82, 2.92, 35.22], [-0.35, 4.85, 33.19], [-3.0, 4.98, 31.18], [-0.73, 0.72, 44.32], [1.16, 7.08, 42.81], [2.16, 4.8, 40.48], [-0.32, 5.0, 38.98], [1.14, 7.07, 36.71], [2.05, 4.79, 35.12], [-0.78, 0.62, 32.84], [0.91, 6.73, 31.52], [-3.78, 7.5, 44.32], [-6.26, 7.7, 42.81], [-5.25, 5.42, 40.48], [-7.73, 5.62, 38.98], [-6.27, 7.68, 36.71], [-5.24, 5.4, 35.23], [-3.71, 7.31, 32.81], [-6.35, 7.7, 31.72], [-4.21, 3.19, 44.32], [-2.33, 9.55, 42.81], [-1.32, 7.27, 40.48], [-3.8, 7.47, 38.98], [-2.34, 9.53, 36.71], [-1.35, 7.22, 35.19], [-0.1, 9.18, 32.71], [-2.53, 9.41, 31.17], [-7.27, 9.97, 44.32], [-9.74, 10.17, 42.81], [-8.74, 7.89, 40.48], [-11.22, 8.09, 38.98], [-9.75, 10.15, 36.71], [-8.74, 7.86, 35.14], [-7.36, 10.11, 32.93], [-9.57, 10.43, 31.08], [-7.7, 5.66, 44.32], [-5.82, 12.02, 42.81], [-4.81, 9.74, 40.48], [-7.29, 9.94, 38.98], [-5.83, 12.0, 36.71], [-4.81, 9.73, 35.22], [-7.68, 5.57, 33.17], [-5.62, 11.99, 31.54], [-10.75, 12.44, 44.32], [-13.23, 12.63, 42.81], [-12.22, 10.35, 40.48], [-14.7, 10.55, 38.98], [-13.24, 12.62, 36.71], [-12.23, 10.33, 35.2], [-10.66, 12.39, 32.93], [-13.18, 12.46, 31.54], [-11.19, 8.12, 44.32], [-9.31, 14.48, 42.81], [-8.3, 12.2, 40.48], [-10.78, 12.4, 38.98], [-9.32, 14.47, 36.71], [-8.23, 12.3, 35.14], [-11.07, 8.1, 32.99], [-9.25, 14.48, 31.48], [-14.68, 10.59, 44.32], [-12.79, 16.95, 42.81], [-11.79, 14.67, 40.48], [-14.27, 14.87, 38.98], [-12.81, 16.93, 36.71], [-11.81, 14.66, 35.22], [-14.8, 10.54, 32.9], [-12.88, 16.96, 31.2]], "relaxed_positions_A": [[-13.08, 12.82, 7.69], [-10.9, 14.06, 6.88], [-10.9, 15.39, 9.21], [-13.08, 16.94, 9.35], [-13.08, 12.35, 11.51], [-10.9, 13.9, 11.46], [-10.9, 15.41, 13.67], [-13.08, 16.95, 13.67], [-13.08, 12.33, 15.85], [-10.9, 13.87, 15.85], [-10.9, 15.41, 18.03], [-13.08, 16.95, 18.03], [-13.08, 12.33, 20.21], [-10.9, 13.87, 20.21], [-10.9, 15.41, 22.39], [-13.08, 16.95, 22.39], [-13.08, 12.34, 24.56], [-10.88, 13.85, 24.54], [-10.89, 15.41, 26.7], [-13.11, 16.87, 26.68], [-13.07, 12.58, 28.7], [-10.96, 14.11, 28.98], [-8.73, 6.65, 7.69], [-6.54, 7.9, 6.88], [-6.54, 9.22, 9.21], [-8.72, 10.77, 9.35], [-8.72, 6.19, 11.51], [-6.54, 7.74, 11.46], [-6.54, 9.25, 13.67], [-8.72, 10.79, 13.67], [-8.72, 6.17, 15.85], [-6.54, 7.71, 15.85], [-6.54, 9.25, 18.03], [-8.72, 10.79, 18.03], [-8.72, 6.17, 20.21], [-6.54, 7.71, 20.21], [-6.54, 9.25, 22.39], [-8.72, 10.79, 22.39], [-4.39, 12.28, 24.62], [-6.57, 7.7, 24.63], [-6.62, 9.22, 26.86], [-8.77, 10.79, 26.81], [-4.72, 12.44, 28.94], [-6.58, 7.37, 28.96], [-8.73, 12.82, 7.69], [-10.9, 7.9, 6.88], [-10.9, 9.22, 9.21], [-13.08, 10.77, 9.35], [-8.72, 12.35, 11.51], [-10.9, 7.74, 11.46], [-10.9, 9.25, 13.67], [-13.08, 10.79, 13.67], [-8.72, 12.33, 15.85], [-10.9, 7.71, 15.85], [-10.9, 9.25, 18.03], [-13.08, 10.79, 18.03], [-8.72, 12.33, 20.21], [-10.9, 7.71, 20.21], [-10.9, 9.25, 22.39], [-13.08, 10.79, 22.39], [-8.71, 12.29, 24.59], [-6.55, 13.84, 24.53], [-10.93, 9.23, 26.67], [-13.09, 10.79, 26.72], [-8.82, 12.44, 28.94], [-11.08, 7.95, 28.94], [-4.37, 6.65, 7.69], [-2.18, 7.9, 6.88], [-2.18, 9.22, 9.21], [-4.36, 10.77, 9.35], [-4.36, 6.19, 11.51], [-2.18, 7.74, 11.46], [-2.18, 9.25, 13.67], [-4.36, 10.79, 13.67], [-4.36, 6.17, 15.85], [-2.18, 7.71, 15.85], [-2.18, 9.25, 18.03], [-4.36, 10.79, 18.03], [-4.36, 6.17, 20.21], [-2.18, 7.71, 20.21], [-2.18, 9.25, 22.39], [-4.36, 10.79, 22.39], [-4.38, 6.18, 24.56], [-2.19, 7.71, 24.55], [-2.18, 9.25, 26.71], [-4.42, 10.74, 26.87], [-4.25, 5.96, 28.9], [-2.11, 7.62, 28.8], [-0.01, 0.49, 7.69], [-15.26, 14.06, 6.88], [-15.26, 15.39, 9.21], [0.0, 4.61, 9.35], [-0.0, 0.02, 11.51], [-15.26, 13.9, 11.46], [-15.26, 15.41, 13.67], [0.0, 4.62, 13.67], [0.0, 0.0, 15.85], [-15.26, 13.87, 15.85], [-15.26, 15.41, 18.03], [0.0, 4.62, 18.03], [-17.44, 12.33, 20.21], [-15.26, 13.87, 20.21], [2.18, 3.08, 22.39], [0.0, 4.62, 22.39], [-13.08, 18.48, 24.55], [-15.27, 13.85, 24.53], [2.13, 3.04, 26.69], [0.08, 4.73, 26.77], [4.36, 6.19, 28.73], [-15.32, 13.91, 28.9], [-0.01, 6.65, 7.69], [-2.18, 1.73, 6.88], [-2.18, 3.06, 9.21], [-4.36, 4.61, 9.35], [-0.0, 6.19, 11.51], [-2.18, 1.57, 11.46], [-2.18, 3.08, 13.67], [-4.36, 4.62, 13.67], [0.0, 6.17, 15.85], [-2.18, 1.54, 15.85], [-2.18, 3.08, 18.03], [-4.36, 4.62, 18.03], [0.0, 6.17, 20.21], [-2.18, 1.54, 20.21], [-2.18, 3.08, 22.39], [-4.36, 4.62, 22.39], [0.03, 6.21, 24.56], [-2.14, 1.56, 24.53], [-2.06, 3.14, 26.66], [-4.32, 4.55, 26.67], [0.3, 6.48, 28.81], [-1.94, 1.86, 28.95], [-14.22, 14.94, 44.46], [0.74, 2.8, 42.95], [-15.69, 12.85, 40.63], [-0.74, 0.72, 39.13], [0.73, 2.79, 36.86], [-15.72, 12.84, 35.34], [-14.27, 14.93, 32.79], [0.62, 2.86, 31.4], [-0.27, 5.07, 44.46], [-2.75, 5.27, 42.95], [-1.74, 2.99, 40.63], [-4.22, 3.19, 39.13], [-2.76, 5.25, 36.86], [-1.78, 2.97, 35.37], [-0.26, 4.89, 33.38], [-3.03, 4.95, 31.08], [-0.71, 0.76, 44.46], [1.17, 7.12, 42.95], [2.18, 4.84, 40.63], [-0.3, 5.04, 39.13], [1.16, 7.1, 36.86], [2.06, 4.84, 35.22], [-0.75, 0.66, 32.84], [0.91, 6.75, 31.6], [-3.76, 7.54, 44.46], [-6.24, 7.74, 42.95], [-5.23, 5.46, 40.63], [-7.71, 5.65, 39.13], [-6.25, 7.72, 36.86], [-5.23, 5.47, 35.37], [-3.72, 7.26, 32.72], [-6.38, 7.74, 31.8], [-4.2, 3.22, 44.46], [-2.31, 9.58, 42.95], [-1.31, 7.31, 40.63], [-3.79, 7.5, 39.13], [-2.33, 9.57, 36.86], [-1.32, 7.28, 35.33], [-0.18, 9.24, 32.65], [-2.58, 9.38, 31.08], [-7.25, 10.01, 44.46], [-9.73, 10.2, 42.95], [-8.72, 7.92, 40.63], [-11.2, 8.12, 39.13], [-9.74, 10.18, 36.86], [-8.73, 7.89, 35.28], [-7.38, 10.21, 32.89], [-9.49, 10.64, 30.98], [-7.68, 5.69, 44.46], [-5.8, 12.05, 42.95], [-4.8, 9.77, 40.63], [-7.27, 9.97, 39.13], [-5.81, 12.03, 36.86], [-4.8, 9.78, 35.36], [-7.64, 5.54, 33.24], [-5.6, 12.13, 31.68], [-10.74, 12.47, 44.46], [-13.21, 12.67, 42.95], [-12.21, 10.39, 40.63], [-14.69, 10.59, 39.13], [-13.22, 12.65, 36.86], [-12.2, 10.37, 35.34], [-10.62, 12.45, 32.94], [-13.14, 12.55, 31.53], [-11.17, 8.16, 44.46], [-9.29, 14.52, 42.95], [-8.28, 12.24, 40.63], [-10.76, 12.44, 39.13], [-9.3, 14.5, 36.86], [-8.24, 12.31, 35.28], [-11.04, 8.27, 33.16], [-9.13, 14.55, 31.6], [-14.66, 10.62, 44.46], [-12.78, 16.98, 42.95], [-11.77, 14.7, 40.63], [-14.25, 14.9, 39.13], [-12.79, 16.97, 36.86], [-11.78, 14.71, 35.36], [-14.71, 10.61, 32.98], [-12.77, 16.97, 31.24]], "largest_force_eV_per_A": 0.014}, "notes_on_the_results": {"warnings": ["Sb has few states at its Fermi level, which its faces, strain or doping can therefore move, and it's calculated without spin–orbit coupling."]}, "run_times": ["structure search with the learned potential PET-MAD and D3 (212 atoms): 229 s on 16 vCPUs (AMD EPYC).", "r²SCAN+rVV10 potentials and edges of a bulk crystal in our DFT code (2 atoms): 8 s on 16 vCPUs (AMD EPYC).", "HSE06 band edges of a bulk crystal in our DFT code (2 atoms): 15 s on 16 vCPUs (AMD EPYC).", "r²SCAN+rVV10 relaxation of a slab in our DFT code, 3 runs (80 to 212 atoms): 173 to 3,196 s each on 16 vCPUs (Intel Xeon).", "r²SCAN+rVV10 single point of a slab in our DFT code (212 atoms): 1,108 s on 60 vCPUs (Intel Xeon).", "r²SCAN+rVV10 single point of a slab in our DFT code, 2 runs (80 to 132 atoms): 354 to 427 s each on 16 vCPUs (Intel Xeon)."]}